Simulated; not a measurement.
{"formula": "Ba3In2As4", "space_group": "Pnnm", "property": "band gap", "method": {"name": "HSE06, without phonons or spin–orbit coupling, but for the values that name the coupling", "program": "dft", "known_error": "In our tests on 27 semiconductors to which it gave under 1 eV, HSE06 missed the measured gap by 0.2 eV on average."}, "values": {"band_gap_eV": 0.72, "gap_type": "direct", "valence_top_at": "Γ", "conduction_bottom_at": "Γ", "least_direct_gap_eV": 0.72, "band_gap_with_spin_orbit_eV": 0.68}, "structure": {"cell": {"a": 7.471, "b": 17.154, "c": 4.523}, "sites": [["Ba", "2a", 0, 0, 0], ["Ba", "4g", 0.3098, 0.2021, 0], ["In", "4g", 0.1296, 0.4172, 0], ["As", "4g", 0.2264, 0.5675, 0], ["As", "4g", 0.2526, 0.8383, 0]], "relaxed_in": "r²SCAN+rVV10", "starting_structure": "a guess, made by putting other elements into another crystal's structure, and relaxing or resizing it with learned potentials"}, "ground_state": {"method": "r²SCAN+rVV10", "program": "dft", "energy_above_hull_meV_per_atom": 0, "band_gap_eV": 0.43, "magnetic_order": "none"}, "notes_on_the_results": {"notes": ["The gap with spin–orbit coupling is HSE06's, less the 0.04 eV that the coupling takes from the gap in r²SCAN on this structure."]}, "run_times": {"this_property": ["HSE06 single point with band energies (18 atoms, 24 k-points, bands at 2 k-points): 35 s on 32 vCPUs (AMD EPYC).", "r²SCAN single point, 2 runs (18 atoms): 15 s (16 k-points) and 39 s (80 k-points) on 4 vCPUs (AMD EPYC).", "r²SCAN single point with band energies (18 atoms, 48 k-points, bands at 70 k-points): 21 s on 16 vCPUs (AMD EPYC).", "r²SCAN single point with band energies (18 atoms, 48 k-points, bands at 4 k-points): 28 s on 4 vCPUs (AMD EPYC).", "r²SCAN+SOC single point with band energies (18 atoms, 24 k-points, with a search for the band edges over many further k-points): 31 s on 16 vCPUs (AMD EPYC).", "Together these used 38 vCPU-minutes.", "Of these, the runs added for a study of the band edges with spin–orbit coupling (methods run: r²SCAN, r²SCAN+SOC) used 19 vCPU-minutes.", "A calculation may also rest on runs that weren't added for it."]}}